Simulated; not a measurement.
{"material": "amorphous Si₆₈La₂₆Ti₆ oxynitride with 33% N", "family": "silicate, aluminate and oxynitride glasses", "design": {"Al": 0, "Mg": 0, "Sr": 0, "La": 26, "Y": 0, "Sc": 0, "Ta": 0, "Ti": 6, "nitrogen": 33}, "nominal_atomic_percent": {"Si": 26.1, "La": 9.98, "Ti": 2.3, "O": 41.28, "N": 20.33}, "method": "One small cell of this glass, which a learned potential quenched from the melt. r²SCAN in the DFT code relaxed the atoms without spin, in a cell whose volume the potential had set, and HSE06 was run on the result. A gap lies between a cell's highest filled and lowest empty levels at Γ, so tail and defect states count. The formation energy is from the elements' crystals and O₂ and N₂ molecules, with no correction. The quench is many orders of magnitude faster than any real melt's, and the glass has no hydrogen or pores, so a deposited film may be denser or lighter. This composition may crystallise, unmix or lose nitrogen when it is really melted.", "check_against_measurements": "None of these values has been checked against measurements.", "atoms_in_the_cell": {"La": 8, "N": 16, "O": 32, "Si": 20, "Ti": 2}, "shows_crystalline_order": false, "formation_energy_ev_per_atom": -2.502, "r2scan_gap_ev": 2.734, "hse06_gap_ev": 3.796, "relaxation": {"converged": true, "steps": 10, "energy_change_ev": -0.134, "largest_force_left_ev_per_angstrom": 0.046}, "structure_from_the_learned_potential": {"cubic_cell_side_angstrom": 10.241, "positions_angstrom": {"La": [[8.166, 9.014, 9.579], [5.749, 10.039, 6.932], [6.875, 8.239, 3.353], [3.471, 6.408, 1.278], [4.194, 4.08, 6.922], [9.535, 5.023, 1.707], [7.345, 2.316, 4.868], [0.656, 0.89, 3.733]], "N": [[3.534, 10.028, 8.115], [4.083, 6.466, 7.49], [3.081, 2.075, 3.484], [1.808, 7.261, 3.467], [9.191, 0.775, 0.338], [1.542, 0.572, 9.995], [6.591, 5.721, 7.898], [9.764, 8.782, 4.411], [4.958, 3.529, 1.95], [5.364, 3.171, 9.364], [2.973, 8.399, 5.836], [7.893, 3.612, 8.686], [1.387, 5.684, 10.162], [0.784, 9.437, 2.149], [0.107, 5.105, 4.05], [5.23, 6.285, 10.063]], "O": [[4.829, 3.813, 4.679], [7.814, 6.253, 3.925], [9.322, 9.323, 7.143], [6.973, 2.043, 1.272], [4.488, 7.543, 3.438], [9.305, 1.33, 5.67], [7.684, 3.718, 3.172], [2.215, 3.854, 8.127], [7.28, 4.737, 1.026], [0.398, 8.286, 9.858], [6.102, 8.343, 8.46], [7.322, 8.718, 5.634], [3.112, 9.757, 3.619], [2.984, 3.665, 0.409], [2.91, 8.894, 0.362], [9.551, 7.216, 2.059], [1.402, 7.162, 7.741], [4.12, 1.148, 0.317], [1.284, 0.277, 6.33], [2.354, 5.728, 5.669], [10.054, 1.498, 8.17], [9.32, 6.31, 8.855], [2.775, 4.794, 3.215], [8.647, 1.104, 3.057], [6.092, 2.31, 6.951], [9.135, 6.761, 6.124], [3.701, 0.78, 5.794], [5.592, 0.586, 4.128], [0.473, 3.133, 10.152], [7.014, 0.792, 8.7], [8.415, 4.401, 5.869], [7.303, 9.615, 1.47]], "Si": [[0.26, 8.115, 3.044], [10.015, 0.582, 6.88], [2.771, 9.93, 6.646], [3.897, 3.524, 3.376], [2.698, 6.964, 6.763], [1.676, 5.663, 4.16], [1.269, 9.338, 0.591], [3.161, 0.113, 9.701], [8.947, 5.614, 4.874], [8.923, 8.378, 5.78], [3.148, 8.196, 4.105], [6.679, 3.5, 1.95], [6.714, 2.382, 8.505], [0.163, 1.538, 9.767], [0.625, 6.792, 9.13], [5.39, 6.872, 8.442], [4.356, 2.763, 0.455], [8.073, 0.847, 1.566], [3.978, 0.832, 4.139], [1.753, 4.088, 9.637]], "Ti": [[6.369, 4.815, 9.624], [8.305, 5.106, 7.649]]}}, "structure_relaxed_by_dft": {"cubic_cell_side_angstrom": 10.241, "positions_angstrom": {"La": [[8.167, 9.045, 9.611], [5.756, 10.047, 6.921], [6.826, 8.233, 3.379], [3.467, 6.362, 1.274], [4.186, 4.092, 6.907], [9.55, 5.004, 1.718], [7.335, 2.326, 4.869], [0.666, 0.846, 3.745]], "N": [[3.52, 10.037, 8.118], [4.077, 6.48, 7.55], [3.084, 2.059, 3.473], [1.797, 7.238, 3.461], [9.173, 0.819, 0.335], [1.537, 0.59, 10.021], [6.61, 5.793, 7.924], [9.756, 8.762, 4.383], [4.943, 3.553, 1.928], [5.37, 3.183, 9.354], [2.964, 8.398, 5.836], [7.889, 3.622, 8.628], [1.4, 5.692, 10.148], [0.763, 9.412, 2.131], [0.115, 5.088, 4.077], [5.268, 6.305, 10.093]], "O": [[4.869, 3.769, 4.666], [7.855, 6.278, 3.909], [9.323, 9.299, 7.137], [6.943, 2.019, 1.326], [4.467, 7.518, 3.449], [9.291, 1.297, 5.666], [7.603, 3.755, 3.197], [2.205, 3.818, 8.105], [7.326, 4.671, 0.977], [0.415, 8.289, 9.859], [6.097, 8.385, 8.5], [7.331, 8.707, 5.616], [3.101, 9.739, 3.605], [2.977, 3.671, 0.381], [2.921, 8.913, 0.362], [9.581, 7.171, 2.022], [1.388, 7.142, 7.732], [4.117, 1.169, 0.303], [1.275, 0.265, 6.333], [2.387, 5.742, 5.678], [10.044, 1.469, 8.168], [9.311, 6.318, 8.881], [2.779, 4.772, 3.241], [8.705, 1.224, 3.05], [6.063, 2.327, 6.945], [9.144, 6.752, 6.135], [3.702, 0.76, 5.775], [5.593, 0.54, 4.144], [0.471, 3.15, 10.126], [6.991, 0.803, 8.701], [8.371, 4.406, 5.863], [7.379, 9.626, 1.531]], "Si": [[0.259, 8.086, 3.024], [10.005, 0.558, 6.875], [2.771, 9.944, 6.642], [3.912, 3.504, 3.387], [2.706, 6.972, 6.786], [1.686, 5.653, 4.18], [1.283, 9.341, 0.586], [3.157, 0.127, 9.704], [8.94, 5.61, 4.891], [8.931, 8.364, 5.77], [3.13, 8.186, 4.099], [6.67, 3.498, 1.937], [6.699, 2.39, 8.481], [0.159, 1.554, 9.758], [0.613, 6.802, 9.128], [5.399, 6.909, 8.475], [4.35, 2.78, 0.437], [8.097, 0.877, 1.595], [3.982, 0.803, 4.119], [1.75, 4.1, 9.603]], "Ti": [[6.374, 4.824, 9.61], [8.303, 5.122, 7.655]]}}, "run_times": ["a learned potential's quench at 7 K/ps in LAMMPS, 4 melts to a run, 4 runs (399 to 401 atoms): 4,222 to 4,498 s each on 4 vCPUs (AMD EPYC).", "a learned potential's quench of 6 small cells in LAMMPS (78 atoms): 209 s on 4 vCPUs (AMD EPYC).", "r²SCAN relaxation, 6 runs (78 to 81 atoms): 43 to 143 s each on 16 vCPUs (AMD EPYC, Intel Xeon).", "r²SCAN single point, 6 runs (78 to 81 atoms): 8 to 19 s each on 16 vCPUs (AMD EPYC, Intel Xeon).", "HSE06 single point, 6 runs (78 to 81 atoms): 13 to 33 s each on 16 vCPUs (AMD EPYC, Intel Xeon)."]}